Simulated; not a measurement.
{"series": "Thermal ALD on γ-TiAl(110) from Ti(CH3CH(CH3)O)4", "what_changes": "the co-reactant", "about": "These values are gathered from the members' own records, and the series may have further members that aren't given here. A pair of members is compared in the methods that have both. The methods disagree on it if two put it in opposite orders, each by more than any stated margin, and it's otherwise too close to tell if one is within that margin. Signs are counted likewise. A percentage is null where the mean size is within the margin. Agreement between methods doesn't show that they're right.", "quantities": [{"quantity": "the width of the film's window of self-limited growth up to 400 °C, in K (25 for each temperature in it)", "methods_and_checks": ["Our own mean-field simulations of thermal ALD on one face of the film, every 25 °C from 50 to 650 °C, with rate constants from plane-wave DFT: rev-vdW-DF2's structures and vibrations, and each functional's single points. Doses are 10 Pa of the precursor for 2 s and 100 Pa of each co-reactant for 10 s. optB88-vdW is close kin to rev-vdW-DF2, and RPBE has no dispersion, which can give a molecule a false barrier to landing. The model has only the film's own surface and buries free carbon only where a quantity says so, so it can miss the decomposition that ends a real window. It assumes that by-products never return, so that an uphill cycle can run, that a dose of Si or B limits itself, and that just one layer of a compound film can react in a cycle, and mixes freely. It also assumes that H and a co-reactant's own species don't crowd the precursor's, though in DFT's layers they do. Many windows rest on that, so a note gives rev-vdW-DF2's value with shared crowding where it differs. Each cycle has its own list of steps, whose choice can change a carbon-bearing precursor's growth hundreds of times, and decide whether there is any. A full layer can jam, since a step's products need their whole size in it, which can give a false lack of growth. Growth can be very sensitive to those sizes: making one residue 7% smaller cut one cycle's a hundredfold, and giving fragments that differ only in H their own sizes, in place of one, moved some onsets by over 200 K, in several functionals alike. Growth counts as the film's where it's near its composition, the precursor doesn't go on depositing with its residues, and no one foreign solid stays favoured, with over one atom a nm² of its foreign elements on the face, through all the doses (in unlimited growth, the precursor's) of the last cycle, or of most of the last ones where they swing. One usually is after some dose, so a real film may be impure. Growth doesn't count as self-limited where a longer dose of the precursor, or of a co-reactant with Al or Zn, was found to raise the deposit steeply, to several layers. All four functionals put every checked deposition from a halide, a carbonyl or RuO4 too far uphill, by about half of its enthalpy's mean size, so a lack of growth, or etching, may be false even where they agree. This model missed our pass mark against published processes (70% of each outcome right, and temperatures within 50 K, better than guessing their median and 75% in order). So did an earlier version, whose cases guided its changes. It ran at its own doses, on flat faces, and is fitted to no case, but wasn't built blind to any. Growth counted, self-limited or not, at any temperature that the paper tried, unless one foreign solid stayed favoured. The figures are rev-vdW-DF2's. Its new cases are too few for a pass. Of 6 processes that grew the metal, it grew it in 3, but all of those are just old cases with one more dose. In 6 that grew an oxide or a nitride, it grew no metal, but nothing else either. For 7 precursors, its temperatures of decomposition were a mean 219 K from the published ones (42% of the absolute temperature; +162 K with its sign), or 120 K (23%; +40 K) if their carbon can become graphite, against 85 K for guessing their median. Many of the published ones are only upper bounds, and one is disputed. On the old cases, which are no test of the changes, it grew the metal in 19 of the 24 that did (RPBE in 4, and rev-vdW-DF2 in 2 if every adsorbate crowds every other), and wrongly in 3 of the 11 that didn't. It was off by 78 K (16%; +58 K) in 18 lowest reported temperatures of growth, against 47 K for guessing, and by 267 K (50%; +255 K) in 8 of decomposition, or 126 K (24%; +37 K) with graphite, against 86 K. Temperatures outside 50 to 650 °C count as those ends, and without graphite 9 of the 15 precursors didn't decompose below 650 °C. Most of the processes that grew the metal burn the ligands of Ru, Rh or Ir, and none confirms the model's growth from a chloride, or of a silicide or an aluminide. The model also missed our pass mark on published processes for Co, Cu, Ni, Pt, W and four nitrides, with no silicide or aluminide among them. They were listed beforehand, but the model was then changed after runs on closely related cycles, and a few weren't calculated. In rev-vdW-DF2 it grew the metal in 13 of 15 that did (7 if every adsorbate crowds every other, and 4 in RPBE), though two of those were only a Cu precursor's own decomposition. The count stayed at 13 until more of nitrogen's steps were added, which made it 14, but that came after these results had been seen, so the gain is no test. It grew the metal in just 2 of 12 more that had been set aside as poorer tests. It grew a conducting nitride in 2 of 10 that did, and only from 450 °C. Of 28 that gave an oxide, another nitride or nothing, it wrongly grew the conductor in 11 (4 with that crowding), and nothing in 14. With O₂ or O₃ as the only co-reactant, all 12 processes of Co, Cu, Ni and W really gave oxides, but it gave the metal in 7. It was off by a mean 122 K (23% of the absolute temperature; +89 K with its sign) in 11 lowest reported temperatures of growth, most of all on the nitrides, against 79 K for guessing their median. In 11 temperatures of decomposition, many only bounds and none on Cu or Ni, it was off by 264 K (51%; +264 K), or 135 K (26%; +84 K) with graphite, against 66 K. Those figures count as 650 °C the 2 that didn't grow below that, and the 7 that didn't decompose (1 with graphite)."], "members": [{"member": "Al(C2H5)3", "note": "The precursor's carbon has no sink in the model's main runs, so any that stays shuts the face, and limits the growth by assumption. A lack of deposition by the precursor alone, or a window's upper end, is therefore no sign that it's stable. In the other limit, if its carbon can also become graphite with no barrier, which may be too easy, the precursor alone still stops up to 650 °C in rev-vdW-DF2. Other residues, or fragments that don't reach bare C, can still shut the face, so that is no sign of stability either. Near or below the simulated amounts of C* and O*, DFT's layers rebuild the face or react, so their saturation is unsure, and a real face may go on reacting.", "rev-vdW-DF2": 0.0, "r²SCAN+rVV10": 0.0, "optB88-vdW": 0.0, "RPBE": 0.0}, {"member": "Al(CH3)2Cl and then H2", "note": "The precursor's carbon has no sink in the model's main runs, so any that stays shuts the face, and limits the growth by assumption. A lack of deposition by the precursor alone, or a window's upper end, is therefore no sign that it's stable. In the other limit, if its carbon can also become graphite with no barrier, which may be too easy, the precursor alone still stops up to 650 °C in rev-vdW-DF2. Other residues, or fragments that don't reach bare C, can still shut the face, so that is no sign of stability either. Up to 400 °C the film is etched as TiCl4 in only some functionals (200 to 250 °C in rev-vdW-DF2; 175 to 250 °C in optB88-vdW), so that may be their error. Near or below the simulated amounts of C* and O*, DFT's layers rebuild the face or react, so their saturation is unsure, and a real face may go on reacting.", "rev-vdW-DF2": 0.0, "r²SCAN+rVV10": 0.0, "optB88-vdW": 0.0, "RPBE": 0.0}, {"member": "Al(CH3)3", "note": "The precursor's carbon has no sink in the model's main runs, so any that stays shuts the face, and limits the growth by assumption. A lack of deposition by the precursor alone, or a window's upper end, is therefore no sign that it's stable. In the other limit, if its carbon can also become graphite with no barrier, which may be too easy, the precursor alone still stops up to 650 °C in rev-vdW-DF2. Other residues, or fragments that don't reach bare C, can still shut the face, so that is no sign of stability either. Near or below the simulated amounts of C* and O*, DFT's layers rebuild the face or react, so their saturation is unsure, and a real face may go on reacting.", "rev-vdW-DF2": 0.0, "r²SCAN+rVV10": 0.0, "optB88-vdW": 0.0, "RPBE": 0.0}, {"member": "Al(CH3)3 and then H2", "note": "The precursor's carbon has no sink in the model's main runs, so any that stays shuts the face, and limits the growth by assumption. A lack of deposition by the precursor alone, or a window's upper end, is therefore no sign that it's stable. In the other limit, if its carbon can also become graphite with no barrier, which may be too easy, the precursor alone still stops up to 650 °C in rev-vdW-DF2. Other residues, or fragments that don't reach bare C, can still shut the face, so that is no sign of stability either. Near or below the simulated amounts of C* and O*, DFT's layers rebuild the face or react, so their saturation is unsure, and a real face may go on reacting.", "rev-vdW-DF2": 0.0, "r²SCAN+rVV10": 0.0, "optB88-vdW": 0.0, "RPBE": 0.0}, {"member": "Al(CH3CH(CH2)CH3)3", "note": "The precursor's carbon has no sink in the model's main runs, so any that stays shuts the face, and limits the growth by assumption. A lack of deposition by the precursor alone, or a window's upper end, is therefore no sign that it's stable. In the other limit, if its carbon can also become graphite with no barrier, which may be too easy, the precursor alone still stops up to 650 °C in rev-vdW-DF2. Other residues, or fragments that don't reach bare C, can still shut the face, so that is no sign of stability either. Near or below the simulated amounts of C* and O*, DFT's layers rebuild the face or react, so their saturation is unsure, and a real face may go on reacting.", "rev-vdW-DF2": 0.0, "r²SCAN+rVV10": 0.0, "optB88-vdW": 0.0, "RPBE": 0.0}, {"member": "Al(N(CH3)2)3 and then H2", "note": "The precursor's carbon has no sink in the model's main runs, so any that stays shuts the face, and limits the growth by assumption. A lack of deposition by the precursor alone, or a window's upper end, is therefore no sign that it's stable. In the other limit, if its carbon can also become graphite with no barrier, which may be too easy, the precursor alone still stops up to 650 °C in rev-vdW-DF2. Other residues, or fragments that don't reach bare C, can still shut the face, so that is no sign of stability either. Near or below the simulated amounts of C*, N* and O*, DFT's layers rebuild the face or react, so their saturation is unsure, and a real face may go on reacting.", "rev-vdW-DF2": 0.0, "r²SCAN+rVV10": 0.0, "optB88-vdW": 0.0, "RPBE": 0.0}, {"member": "AlCl3 and then H2", "note": "The precursor's carbon has no sink in the model's main runs, so any that stays shuts the face, and limits the growth by assumption. A lack of deposition by the precursor alone, or a window's upper end, is therefore no sign that it's stable. In the other limit, if its carbon can also become graphite with no barrier, which may be too easy, the precursor alone still stops up to 650 °C in rev-vdW-DF2. Other residues, or fragments that don't reach bare C, can still shut the face, so that is no sign of stability either. In rev-vdW-DF2 at 325 to 400 °C a dose converts or removes nearly all of the main solid in the one layer within reach, so with a deeper reach it might go on. Near or below the simulated amounts of C*, Cl* and O*, DFT's layers rebuild the face or react, so their saturation is unsure, and a real face may go on reacting.", "rev-vdW-DF2": 0.0, "r²SCAN+rVV10": 0.0, "optB88-vdW": 0.0, "RPBE": 0.0}, {"member": "AlH(CH3)2", "note": "The precursor's carbon has no sink in the model's main runs, so any that stays shuts the face, and limits the growth by assumption. A lack of deposition by the precursor alone, or a window's upper end, is therefore no sign that it's stable. In the other limit, if its carbon can also become graphite with no barrier, which may be too easy, the precursor alone still stops up to 650 °C in rev-vdW-DF2. Other residues, or fragments that don't reach bare C, can still shut the face, so that is no sign of stability either. Near or below the simulated amounts of C* and O*, DFT's layers rebuild the face or react, so their saturation is unsure, and a real face may go on reacting.", "rev-vdW-DF2": 0.0, "r²SCAN+rVV10": 0.0, "optB88-vdW": 0.0, "RPBE": 0.0}, {"member": "AlH3(N(CH3)3)", "note": "The precursor's carbon has no sink in the model's main runs, so any that stays shuts the face, and limits the growth by assumption. A lack of deposition by the precursor alone, or a window's upper end, is therefore no sign that it's stable. In the other limit, if its carbon can also become graphite with no barrier, which may be too easy, the precursor alone still stops up to 650 °C in rev-vdW-DF2. Other residues, or fragments that don't reach bare C, can still shut the face, so that is no sign of stability either. Near or below the simulated amounts of C* and O*, DFT's layers rebuild the face or react, so their saturation is unsure, and a real face may go on reacting.", "rev-vdW-DF2": 0.0, "r²SCAN+rVV10": 0.0, "optB88-vdW": 0.0, "RPBE": 0.0}, {"member": "AlI3 and then H2", "note": "The precursor's carbon has no sink in the model's main runs, so any that stays shuts the face, and limits the growth by assumption. A lack of deposition by the precursor alone, or a window's upper end, is therefore no sign that it's stable. In the other limit, if its carbon can also become graphite with no barrier, which may be too easy, the precursor alone still stops up to 650 °C in rev-vdW-DF2. Other residues, or fragments that don't reach bare C, can still shut the face, so that is no sign of stability either. In rev-vdW-DF2 at 350 to 400 °C a dose converts or removes nearly all of the main solid in the one layer within reach, so with a deeper reach it might go on. Near or below the simulated amounts of C*, I* and O*, DFT's layers rebuild the face or react, so their saturation is unsure, and a real face may go on reacting.", "rev-vdW-DF2": 0.0, "r²SCAN+rVV10": 0.0, "optB88-vdW": 0.0, "RPBE": 0.0}], "agreement": {"margin": 25.0, "all methods but RPBE": {"on_each_member's_sign": {"agree": 0, "disagree": 0, "too_close_to_tell": 10}, "on_each_pair's_order": {"agree": 0, "disagree": 0, "too_close_to_tell": 45}}, "all methods": {"on_each_member's_sign": {"agree": 0, "disagree": 0, "too_close_to_tell": 10}, "on_each_pair's_order": {"agree": 0, "disagree": 0, "too_close_to_tell": 45}}, "r²SCAN+rVV10 against rev-vdW-DF2": {"on_each_member's_sign": {"agree": 0, "disagree": 0, "too_close_to_tell": 10}, "on_each_pair's_order": {"agree": 0, "disagree": 0, "too_close_to_tell": 45}, "mean_difference": 0.0, "mean_absolute_difference_as_percent_of_the_mean_size": null, "mean_absolute_difference_in_changes_between_members_as_percent_of_their_mean_size": null}, "optB88-vdW against rev-vdW-DF2": {"on_each_member's_sign": {"agree": 0, "disagree": 0, "too_close_to_tell": 10}, "on_each_pair's_order": {"agree": 0, "disagree": 0, "too_close_to_tell": 45}, "mean_difference": 0.0, "mean_absolute_difference_as_percent_of_the_mean_size": null, "mean_absolute_difference_in_changes_between_members_as_percent_of_their_mean_size": null}, "RPBE against rev-vdW-DF2": {"on_each_member's_sign": {"agree": 0, "disagree": 0, "too_close_to_tell": 10}, "on_each_pair's_order": {"agree": 0, "disagree": 0, "too_close_to_tell": 45}, "mean_difference": 0.0, "mean_absolute_difference_as_percent_of_the_mean_size": null, "mean_absolute_difference_in_changes_between_members_as_percent_of_their_mean_size": null}}}]}